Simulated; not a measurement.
{"series": "Pairs of Al on a site of Hf with a defect on a site of Hf in polar Hf0.5Zr0.5O2 with its cations ordered, at the charge -1", "what_changes": "the partner", "about": "These values are gathered from the members' own records, and the series may have further members that aren't given here. A pair of members is compared in the methods that have both. The methods disagree on it if two put it in opposite orders, each by more than any stated margin, and it's otherwise too close to tell if one is within that margin. Signs are counted likewise. A percentage is null where the mean size is within the margin. Agreement between methods doesn't show that they're right.", "quantities": [{"quantity": "the relaxation volume with the Fermi level tied to the valence band's edge, in Å³", "methods_and_checks": ["Plane-wave PAW DFT, from supercells' stresses, with each method on its own lattice. Against measurements, and as a share of their mean size, HSE06 missed the volumes of 12 dopants in Si, Ge, GaAs and diamond by 20% on average, the pressure shifts of 16 levels in Si, Ge, GaAs and InP by 19%, and the traceless dipoles of 6 defects in Si and diamond by 26%, with every clear sign right. Most of those levels' shifts are largely the band's own. No other host was checked, and so no oxide or nitride."], "members": [{"member": "Si on a site of Hf", "HSE06": 1.4, "DD-r²SCAN": 1.1, "r²SCAN": 1.6}, {"member": "Ta on a site of Hf", "HSE06": -3.7, "DD-r²SCAN": -3.5, "r²SCAN": -3.5}, {"member": "Ti on a site of Hf", "HSE06": -4.6, "DD-r²SCAN": -5.1, "r²SCAN": -4.8}, {"member": "W on a site of Hf", "HSE06": -5.2, "DD-r²SCAN": -5.0, "r²SCAN": -4.8}], "agreement": {"margin": 0.7, "all methods": {"on_each_member's_sign": {"agree": 4, "disagree": 0}, "on_each_pair's_order": {"agree": 5, "disagree": 0, "too_close_to_tell": 1}}, "DD-r²SCAN against HSE06": {"on_each_member's_sign": {"agree": 4, "disagree": 0}, "on_each_pair's_order": {"agree": 5, "disagree": 0, "too_close_to_tell": 1}, "mean_difference": -0.1, "mean_absolute_difference_as_percent_of_the_mean_size": 8.1, "mean_absolute_difference_in_changes_between_members_as_percent_of_their_mean_size": 12.6}, "r²SCAN against HSE06": {"on_each_member's_sign": {"agree": 4, "disagree": 0}, "on_each_pair's_order": {"agree": 5, "disagree": 0, "too_close_to_tell": 1}, "mean_difference": 0.15, "mean_absolute_difference_as_percent_of_the_mean_size": 6.7, "mean_absolute_difference_in_changes_between_members_as_percent_of_their_mean_size": 8.7}}}]}